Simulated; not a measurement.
{"material": "P4mm BaTiO₃(110) on R-3m Ge₄As₂Te₇(0001)", "family": "junctions of semiconductors and insulators", "design": {"substrate": "Ge4As2Te7", "film": "BaTiO3", "fit": 1}, "method": "One abrupt interface between two stoichiometric slabs in vacuum, at 0 K, with the film strained to the substrate. Indices are on the axes of each space group's standard setting. Each crystal was relaxed beforehand in r²SCAN+rVV10 in VASP. The learned potential PET-MAD ranked its faces and endings, and with D3 chose the arrangement, and but for magnetic metals and some other magnets set the film's thinning and inner displacements and each slab's far face, which DFT holds as they are. r²SCAN+rVV10 in our DFT code (PAW, 480 eV, dipole correction) relaxed up to 6 Å on each side of the interface, and the same atoms of each slab alone, for up to three pairs of endings. The values are those of the pair with the highest work of separation less the cost of its two cuts, which is the potential's. Band edges are those of the unstrained bulk crystals in HSE06, plus any spin–orbit shift, lined up by the atoms' potentials in each slab's middle, and followed to the interface along any field there. The spin–orbit shifts of Ge₄As₂Te₇ are HSE06's own, on that build. They're how far the whole zone's edges move, against the mean potential, when the coupling is turned on. The spin–orbit shifts of BaTiO₃ are from r²SCAN in VASP.", "check_against_measurements": {"summary": "The valence offsets were compared with published measurements on 103 pairs, whatever face was measured, and the conduction offsets on 40, many of them derived from measured gaps. They were 0.91 and 0.93 eV off (root mean square). Half of the valence offsets were within 0.38 eV, but 19 missed by over 1 eV, and the worst by 3.9 eV. Sorted afterwards, those with a face that is said to be made neutral by a partly filled plane, or with a warning of a field, did no better than predicting no change, and those with a gap of over 6 eV were about 1.2 eV off. The work and the dipole are unchecked. About a fifth of the library was added after this comparison: most of its magnets, ordered alloys and semimetals, every crystal of over 24 atoms, and those with Pr, Nd or a noble gas.", "properties": {"valence offset": {"bar": "missed, with a mean error in a change of 0.92 eV, against a bar of 0.35 and 1.76 for predicting no change", "least_change_taken_as_resolved": "0.95 eV"}, "conduction offset": {"bar": "missed, with a mean error in a change of 0.70 eV, against a bar of 0.35 and 1.42 for predicting no change", "least_change_taken_as_resolved": "0.95 eV"}}}, "known_limit": "Our DFT code often warns that a k-mesh, which is shifted off Γ, lacks the crystal's symmetry. For 107 bulk crystals with that warning, the HSE06 gaps were within 0.1 eV of VASP's. Its effect on the slabs is untested.", "warnings": ["Nothing tests how far the two crystals would react in time, or whether this interface could be grown. Other faces, endings or oxygen contents can give very different values."], "caution": "Some of these results are doubtful; see the notes after them.", "substrate": {"formula": "Ge4As2Te7", "space_group": "R-3m", "lattice_lengths_A": [4.142, 4.142, 70.963], "face": "(0001)", "cells_in_the_ending": 1, "outer_planes_before_relaxing": "Te, As at 1.5 Å", "on_the_relaxed_bare_face": "each element's outermost atom lies at a depth of 0.0 Å for Te, 1.5 Å for As and 5.1 Å for Ge", "hse06_gap_eV": 0.12, "r2scan_rvv10_gap_without_spin_orbit_coupling_eV": 0.11, "spin_orbit_coupling_included": true, "bare_ionisation_energy_eV": 4.51, "bare_electron_affinity_eV": 4.38}, "film": {"formula": "BaTiO3", "space_group": "P4mm", "lattice_lengths_A": [3.976, 3.976, 4.038], "face": "(110)", "cells_in_the_ending": 1, "outer_planes_before_relaxing": "O, BaTiO at 1.4 Å, O₂ at 2.8 Å (the cut goes through a plane of O₂, and leaves it partly filled, with O)", "on_the_relaxed_bare_face": "each element's outermost atom lies at a depth of 0.0 Å for O, 0.9 Å for Ba and 1.3 Å for Ti", "note": "The lattice lengths are the unstrained crystal's, and the bare levels the strained film's.", "hse06_gap_eV": 3.28, "r2scan_rvv10_gap_without_spin_orbit_coupling_eV": 2.21, "spin_orbit_coupling_included": true, "bare_ionisation_energy_eV": 6.84, "bare_electron_affinity_eV": 3.55}, "fit": "4 cells of BaTiO₃(110) on 6 of Ge₄As₂Te₇(0001), with [001] along [1-210], in 89.2 Å² and 218 atoms; the film is strained by +2.6% and −4.3% in the plane and +0.6% along its normal", "values": {"valence_offset_eV": -2.48, "conduction_offset_eV": 0.68, "work_of_separation_J_per_m2": 0.34, "shortest_distance_across_A": 2.87, "interface_dipole_eV": -0.15, "alignment": "straddling (type I), with the lower conduction edge in Ge₄As₂Te₇ and the higher valence edge in Ge₄As₂Te₇"}, "standard_errors": {}, "definitions": {"valence_offset_eV": "The film's valence edge less the substrate's.", "conduction_offset_eV": "The film's conduction edge less the substrate's.", "work_of_separation_J_per_m2": "The energy to part the interface into two relaxed slabs, with the film still strained.", "shortest_distance_across_A": "The shortest distance between an atom of the substrate and one of the film.", "interface_dipole_eV": "How far joining raises the film's levels against the substrate's, from where a common vacuum level puts them."}, "search": ["the learned potential PET-MAD, with D3's dispersion, relaxed 32 placings, and has a work of separation of 0.39 J/m² for this one", "Ge₄As₂Te₇ ends, before relaxing and in one cell of its face, in Te, As at 1.5 Å", "BaTiO₃ ends, before relaxing and in one cell of its face, in O, BaTiO at 1.4 Å, O₂ at 2.8 Å (the cut goes through a plane of O₂, and leaves it partly filled, with O)"], "other_endings": [], "bonding": "shortest distance across 2.87 Å (O–Te, the film's atom first); contacts within 1.17 times their covalent radii and 0.7 Å of both atoms' shortest: Ba–Te 2.2 per nm² at 3.67–3.68 Å", "structure": {"cell_A": [[4.142, 0.0, 0.0], [0.0, 21.524, 0.0], [0.0, 0.0, 56.0]], "symbols": "Te As Te Ge Te Ge Te Ge Te Ge Te As Te Te As Te Ge Te Ge Te Ge Te Ge Te As Te Te As Te Ge Te Ge Te Ge Te Ge Te As Te Te As Te Ge Te Ge Te Ge Te Ge Te As Te Te As Te Ge Te Ge Te Ge Te Ge Te As Te Te As Te Ge Te Ge Te Ge Te Ge Te As Te O Ba Ti O O O Ba Ti O O O Ba Ti O O O Ba Ti O O O Ba Ti O O O Ba Ti O O O Ba Ti O O O Ba Ti O O O Ba Ti O O O Ba Ti O O O Ba Ti O O O Ba Ti O O O Ba Ti O O O Ba Ti O O O Ba Ti O O O Ba Ti O O O Ba Ti O O O Ba Ti O O O Ba Ti O O O Ba Ti O O O Ba Ti O O O Ba Ti O O O Ba Ti O O O Ba Ti O O O Ba Ti O O O Ba Ti O O O Ba Ti O O O Ba Ti O O", "substrate_atoms": 78, "positions_from_the_learned_potential_A": [[0.0, 0.0, 6.77], [0.0, 2.39, 8.3], [2.08, 1.2, 10.14], [0.0, 0.0, 11.8], [0.0, 2.39, 13.6], [2.07, 1.2, 15.31], [0.0, 0.0, 17.07], [0.0, 2.39, 18.83], [2.07, 1.2, 20.55], [2.07, 3.59, 22.34], [0.0, 2.36, 24.07], [2.06, 1.2, 25.93], [2.06, 3.62, 27.39], [2.07, 3.59, 6.77], [2.07, 5.98, 8.3], [0.0, 4.78, 10.14], [2.07, 3.59, 11.8], [2.07, 5.98, 13.6], [4.14, 4.78, 15.31], [2.07, 3.59, 17.07], [2.07, 5.98, 18.83], [4.14, 4.78, 20.55], [4.14, 7.17, 22.34], [2.08, 5.95, 23.97], [3.91, 4.83, 25.84], [3.96, 7.2, 27.34], [0.0, 7.18, 6.77], [0.0, 9.57, 8.3], [2.08, 8.37, 10.14], [0.0, 7.17, 11.8], [0.0, 9.57, 13.6], [2.07, 8.37, 15.31], [0.0, 7.17, 17.07], [0.0, 9.57, 18.83], [2.07, 8.37, 20.55], [2.07, 10.76, 22.34], [4.06, 9.59, 23.98], [2.09, 8.41, 25.84], [2.07, 10.67, 27.44], [2.07, 10.76, 6.77], [2.07, 13.15, 8.3], [0.0, 11.96, 10.14], [2.07, 10.76, 11.8], [2.07, 13.15, 13.6], [4.14, 11.96, 15.31], [2.07, 10.76, 17.07], [2.07, 13.15, 18.83], [4.14, 11.96, 20.55], [4.14, 14.35, 22.34], [2.07, 13.13, 24.07], [4.14, 11.97, 25.92], [4.12, 14.39, 27.39], [0.0, 14.35, 6.77], [0.0, 16.74, 8.3], [2.08, 15.55, 10.14], [0.0, 14.35, 11.8], [0.0, 16.74, 13.6], [2.07, 15.55, 15.31], [0.0, 14.35, 17.07], [0.0, 16.74, 18.83], [2.07, 15.55, 20.55], [2.07, 17.94, 22.34], [4.13, 16.72, 23.97], [2.28, 15.6, 25.83], [2.22, 17.98, 27.36], [2.07, 17.94, 6.77], [2.07, 20.33, 8.3], [0.0, 19.13, 10.14], [2.07, 17.94, 11.8], [2.07, 20.33, 13.6], [4.14, 19.13, 15.31], [2.07, 17.94, 17.07], [2.07, 20.33, 18.83], [4.14, 19.13, 20.55], [4.14, 21.52, 22.34], [2.14, 20.35, 23.98], [4.11, 19.18, 25.86], [4.14, 21.42, 27.46], [0.93, 7.24, 49.23], [3.08, 8.56, 48.3], [1.09, 6.07, 47.92], [2.95, 5.82, 48.0], [0.89, 4.42, 46.76], [0.95, 7.19, 46.52], [3.11, 5.94, 45.2], [1.11, 8.68, 45.24], [2.93, 8.64, 45.25], [0.93, 7.29, 43.82], [0.93, 4.6, 43.81], [3.1, 8.63, 42.4], [1.1, 5.94, 42.4], [2.94, 5.94, 42.4], [0.93, 4.6, 40.99], [0.93, 7.29, 40.98], [3.1, 5.94, 39.57], [1.1, 8.63, 39.57], [2.94, 8.63, 39.57], [0.93, 7.29, 38.16], [0.93, 4.6, 38.16], [3.1, 8.63, 36.74], [1.1, 5.94, 36.74], [2.94, 5.94, 36.75], [0.95, 4.59, 35.29], [0.93, 7.28, 35.37], [3.12, 5.92, 33.96], [1.12, 8.65, 33.9], [2.94, 8.61, 33.91], [0.97, 7.13, 32.67], [0.91, 4.38, 32.36], [3.11, 8.56, 30.76], [1.14, 6.03, 31.27], [2.99, 5.81, 31.18], [1.01, 7.21, 29.95], [0.93, 1.86, 49.23], [3.08, 3.18, 48.3], [1.09, 0.69, 47.92], [2.95, 0.44, 48.0], [0.89, 20.56, 46.76], [0.95, 1.81, 46.52], [3.11, 0.56, 45.2], [1.11, 3.3, 45.24], [2.93, 3.26, 45.25], [0.93, 1.91, 43.82], [0.93, 20.74, 43.81], [3.1, 3.25, 42.4], [1.1, 0.56, 42.4], [2.94, 0.56, 42.4], [0.93, 20.74, 40.99], [0.93, 1.91, 40.98], [3.1, 0.56, 39.57], [1.1, 3.25, 39.57], [2.94, 3.25, 39.57], [0.93, 1.91, 38.16], [0.93, 20.74, 38.16], [3.1, 3.25, 36.74], [1.1, 0.56, 36.74], [2.94, 0.56, 36.75], [0.93, 20.74, 35.29], [0.93, 1.9, 35.36], [3.1, 0.53, 33.95], [1.12, 3.27, 33.91], [2.94, 3.22, 33.9], [0.95, 1.76, 32.64], [0.87, 20.52, 32.35], [3.09, 3.16, 30.85], [1.09, 0.65, 31.23], [2.94, 0.42, 31.15], [0.92, 1.81, 29.9], [0.93, 18.0, 49.23], [3.08, 19.32, 48.3], [1.09, 16.83, 47.92], [2.95, 16.58, 48.0], [0.89, 15.18, 46.76], [0.95, 17.95, 46.52], [3.11, 16.71, 45.2], [1.11, 19.44, 45.24], [2.93, 19.4, 45.25], [0.93, 18.05, 43.82], [0.93, 15.36, 43.81], [3.1, 19.4, 42.4], [1.1, 16.7, 42.4], [2.94, 16.71, 42.4], [0.93, 15.36, 40.99], [0.93, 18.05, 40.98], [3.1, 16.71, 39.57], [1.1, 19.4, 39.57], [2.94, 19.4, 39.57], [0.93, 18.05, 38.16], [0.93, 15.36, 38.16], [3.1, 19.4, 36.74], [1.1, 16.7, 36.74], [2.94, 16.71, 36.75], [0.93, 15.35, 35.29], [0.92, 18.04, 35.37], [3.09, 16.68, 33.96], [1.11, 19.42, 33.89], [2.92, 19.37, 33.9], [0.93, 17.9, 32.66], [0.86, 15.14, 32.36], [3.04, 19.31, 30.78], [1.07, 16.78, 31.26], [2.91, 16.56, 31.16], [0.85, 17.93, 29.92], [0.93, 12.62, 49.23], [3.08, 13.94, 48.3], [1.09, 11.45, 47.92], [2.95, 11.2, 48.0], [0.89, 9.8, 46.76], [0.95, 12.57, 46.52], [3.11, 11.33, 45.2], [1.11, 14.06, 45.24], [2.93, 14.02, 45.25], [0.93, 12.67, 43.82], [0.93, 9.98, 43.81], [3.1, 14.01, 42.4], [1.1, 11.32, 42.4], [2.94, 11.33, 42.4], [0.93, 9.98, 40.99], [0.93, 12.67, 40.98], [3.1, 11.32, 39.57], [1.1, 14.01, 39.57], [2.94, 14.02, 39.57], [0.93, 12.67, 38.16], [0.93, 9.98, 38.16], [3.1, 14.01, 36.74], [1.1, 11.32, 36.74], [2.94, 11.33, 36.75], [0.94, 9.98, 35.29], [0.92, 12.66, 35.36], [3.1, 11.3, 33.95], [1.11, 14.03, 33.9], [2.92, 13.99, 33.9], [0.94, 12.52, 32.64], [0.9, 9.75, 32.36], [3.07, 13.91, 30.82], [1.1, 11.4, 31.24], [2.95, 11.18, 31.18], [0.93, 12.54, 29.9]], "relaxed_positions_A": [[0.0, 0.0, 6.77], [0.0, 2.39, 8.3], [2.08, 1.2, 10.14], [0.0, 0.0, 11.8], [0.0, 2.39, 13.6], [2.07, 1.2, 15.31], [0.0, 0.0, 17.07], [0.0, 2.39, 18.83], [2.07, 1.2, 20.55], [2.07, 3.59, 22.34], [0.01, 2.32, 24.1], [2.02, 1.24, 25.93], [2.04, 3.62, 27.4], [2.07, 3.59, 6.77], [2.07, 5.98, 8.3], [0.0, 4.78, 10.14], [2.07, 3.59, 11.8], [2.07, 5.98, 13.6], [4.14, 4.78, 15.31], [2.07, 3.59, 17.07], [2.07, 5.98, 18.83], [4.14, 4.78, 20.55], [4.14, 7.17, 22.34], [2.07, 5.94, 23.99], [3.89, 4.88, 25.84], [3.98, 7.18, 27.36], [0.0, 7.18, 6.77], [0.0, 9.57, 8.3], [2.08, 8.37, 10.14], [0.0, 7.17, 11.8], [0.0, 9.57, 13.6], [2.07, 8.37, 15.31], [0.0, 7.17, 17.07], [0.0, 9.57, 18.83], [2.07, 8.37, 20.55], [2.07, 10.76, 22.34], [4.06, 9.57, 24.01], [2.13, 8.46, 25.86], [2.06, 10.66, 27.47], [2.07, 10.76, 6.77], [2.07, 13.15, 8.3], [0.0, 11.96, 10.14], [2.07, 10.76, 11.8], [2.07, 13.15, 13.6], [4.14, 11.96, 15.31], [2.07, 10.76, 17.07], [2.07, 13.15, 18.83], [4.14, 11.96, 20.55], [4.14, 14.35, 22.34], [2.06, 13.09, 24.09], [4.16, 12.01, 25.93], [4.15, 14.39, 27.39], [0.0, 14.35, 6.77], [0.0, 16.74, 8.3], [2.08, 15.55, 10.14], [0.0, 14.35, 11.8], [0.0, 16.74, 13.6], [2.07, 15.55, 15.31], [0.0, 14.35, 17.07], [0.0, 16.74, 18.83], [2.07, 15.55, 20.55], [2.07, 17.94, 22.34], [4.14, 16.71, 23.99], [2.31, 15.65, 25.84], [2.21, 17.95, 27.37], [2.07, 17.94, 6.77], [2.07, 20.33, 8.3], [0.0, 19.13, 10.14], [2.07, 17.94, 11.8], [2.07, 20.33, 13.6], [4.14, 19.13, 15.31], [2.07, 17.94, 17.07], [2.07, 20.33, 18.83], [4.14, 19.13, 20.55], [4.14, 21.52, 22.34], [2.14, 20.33, 24.01], [4.09, 19.22, 25.89], [4.15, 21.42, 27.5], [0.94, 7.23, 49.24], [3.09, 8.55, 48.31], [1.1, 6.06, 47.93], [2.96, 5.81, 48.01], [0.9, 4.42, 46.77], [0.96, 7.18, 46.53], [3.12, 5.94, 45.21], [1.12, 8.67, 45.25], [2.94, 8.63, 45.26], [0.94, 7.28, 43.83], [0.94, 4.59, 43.82], [3.11, 8.63, 42.41], [1.11, 5.94, 42.41], [2.95, 5.94, 42.41], [0.94, 4.59, 41.0], [0.94, 7.28, 41.0], [3.11, 5.94, 39.58], [1.11, 8.63, 39.58], [2.95, 8.63, 39.58], [0.94, 7.28, 38.17], [0.94, 4.59, 38.17], [3.11, 8.63, 36.76], [1.11, 5.94, 36.76], [2.95, 5.94, 36.76], [0.95, 4.58, 35.31], [0.94, 7.27, 35.38], [3.12, 5.91, 33.97], [1.13, 8.65, 33.92], [2.95, 8.6, 33.92], [0.98, 7.13, 32.68], [0.92, 4.38, 32.39], [3.11, 8.55, 30.85], [1.13, 6.03, 31.26], [2.99, 5.81, 31.19], [1.0, 7.23, 29.97], [0.94, 1.85, 49.24], [3.09, 3.17, 48.31], [1.1, 0.68, 47.93], [2.96, 0.43, 48.01], [0.9, 20.56, 46.77], [0.96, 1.8, 46.53], [3.12, 0.56, 45.21], [1.12, 3.29, 45.25], [2.94, 3.25, 45.26], [0.94, 1.9, 43.83], [0.94, 20.74, 43.82], [3.11, 3.25, 42.41], [1.11, 0.56, 42.41], [2.95, 0.56, 42.41], [0.94, 20.74, 41.0], [0.94, 1.9, 41.0], [3.11, 0.56, 39.58], [1.11, 3.25, 39.58], [2.95, 3.25, 39.58], [0.94, 1.9, 38.17], [0.94, 20.74, 38.17], [3.11, 3.25, 36.76], [1.11, 0.56, 36.76], [2.95, 0.56, 36.76], [0.94, 20.73, 35.31], [0.94, 1.89, 35.37], [3.11, 0.53, 33.95], [1.13, 3.26, 33.92], [2.95, 3.21, 33.91], [0.96, 1.76, 32.65], [0.89, 20.52, 32.38], [3.09, 3.16, 30.89], [1.09, 0.65, 31.23], [2.94, 0.42, 31.17], [0.93, 1.83, 29.92], [0.94, 17.99, 49.24], [3.09, 19.31, 48.31], [1.1, 16.83, 47.93], [2.96, 16.58, 48.01], [0.9, 15.18, 46.77], [0.96, 17.94, 46.53], [3.12, 16.7, 45.21], [1.12, 19.43, 45.25], [2.94, 19.39, 45.26], [0.94, 18.05, 43.83], [0.94, 15.35, 43.82], [3.11, 19.39, 42.41], [1.11, 16.7, 42.41], [2.95, 16.7, 42.41], [0.94, 15.35, 41.0], [0.94, 18.05, 41.0], [3.11, 16.7, 39.58], [1.11, 19.39, 39.58], [2.95, 19.39, 39.58], [0.94, 18.05, 38.17], [0.94, 15.35, 38.17], [3.11, 19.39, 36.76], [1.11, 16.7, 36.76], [2.95, 16.7, 36.76], [0.94, 15.35, 35.31], [0.93, 18.03, 35.38], [3.1, 16.67, 33.96], [1.11, 19.41, 33.92], [2.93, 19.36, 33.91], [0.94, 17.9, 32.66], [0.88, 15.14, 32.39], [3.05, 19.3, 30.86], [1.07, 16.78, 31.26], [2.92, 16.55, 31.17], [0.87, 17.95, 29.95], [0.94, 12.61, 49.24], [3.09, 13.93, 48.31], [1.1, 11.44, 47.93], [2.96, 11.19, 48.01], [0.9, 9.8, 46.77], [0.96, 12.56, 46.53], [3.12, 11.32, 45.21], [1.12, 14.05, 45.25], [2.94, 14.01, 45.26], [0.94, 12.66, 43.83], [0.94, 9.97, 43.82], [3.11, 14.01, 42.41], [1.11, 11.32, 42.41], [2.95, 11.32, 42.41], [0.94, 9.97, 41.0], [0.94, 12.66, 41.0], [3.11, 11.32, 39.58], [1.11, 14.01, 39.58], [2.95, 14.01, 39.58], [0.94, 12.66, 38.17], [0.94, 9.97, 38.17], [3.11, 14.01, 36.76], [1.11, 11.32, 36.76], [2.95, 11.32, 36.76], [0.95, 9.97, 35.31], [0.93, 12.65, 35.38], [3.11, 11.29, 33.96], [1.11, 14.02, 33.92], [2.93, 13.98, 33.91], [0.96, 12.52, 32.65], [0.91, 9.75, 32.39], [3.07, 13.91, 30.87], [1.1, 11.41, 31.24], [2.96, 11.18, 31.19], [0.94, 12.57, 29.92]], "largest_force_eV_per_A": 0.058}, "notes_on_the_results": {"warnings": ["Spin–orbit coupling may close or invert Ge₄As₂Te₇'s gap, so its edges may be out by a few tenths of an eV.", "In the slab of BaTiO₃, the elements' potentials have shifted from the bulk's by amounts that differ by 0.31 eV, and their mean places its edges.", "BaTiO₃'s bare levels, and so the dipole, are those of its partly filled plane, and may be far from a real surface's. So may the line-up, where the crystals hardly bond.", "The comparison with measurements had no search of the whole zone, and took every spin–orbit shift from r²SCAN, so it doesn't test how the edges of Ge₄As₂Te₇ are found here."]}, "run_times": ["structure search with the learned potential PET-MAD and D3 (218 atoms): 590 s on 16 vCPUs (AMD EPYC).", "r²SCAN+rVV10 potentials and edges of a bulk crystal in our DFT code, 2 runs (5 to 13 atoms): 7 to 8 s each on 16 vCPUs (AMD EPYC, Intel Xeon).", "HSE06 band edges of a bulk crystal in our DFT code, 2 runs (5 to 13 atoms): 14 to 43 s each on 16 vCPUs (AMD EPYC, Intel Xeon).", "r²SCAN+rVV10 relaxation of a slab in our DFT code, 3 runs (78 to 218 atoms): 70 to 1,553 s each on 16 vCPUs (AMD EPYC).", "r²SCAN+rVV10 single point of a slab in our DFT code (218 atoms): 353 s on 60 vCPUs (AMD EPYC).", "r²SCAN+rVV10 single point of a slab in our DFT code, 2 runs (78 to 140 atoms): 57 to 188 s each on 16 vCPUs (AMD EPYC).", "HSE06 band edges of Ge₄As₂Te₇, at listed points and over the zone, in our DFT code (13 atoms): 103 s on 16 vCPUs (AMD EPYC).", "HSE06 band edges of Ge₄As₂Te₇ over the zone, without and with spin–orbit coupling, each started from r²SCAN, in our DFT code (13 atoms): 436 s on 16 vCPUs (Intel Xeon).", "HSE06 band edges of BaTiO₃, at listed points and over the zone, in our DFT code (5 atoms): 11 s on 16 vCPUs (AMD EPYC)."]}